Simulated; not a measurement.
{"formula": "Rb2LiAl3H12", "space_group": "R-3m", "property": "effective masses", "method": {"name": "r²SCAN without spin–orbit coupling or phonons, as the bare bands' conductivity masses, averaged over each edge's carriers at 300 K", "program": "The DFT code and BoltzTraP2 26.3.1", "known_error": "In our tests against HSE06 with spin–orbit coupling, r²SCAN's mean masses were 8% off for the electrons of 12 semiconductors and 13% off for the holes of nine, which were mostly too light."}, "notes": ["A carrier's mass is the harmonic mean over directions.", "The distance to the next band is the least at one k-point, among the states within 0.1 eV of the edge.", "Spin–orbit coupling splits a degenerate valence top, and can make the holes' density-of-states mass lighter.", "The remaining notes are on the crystal's structure and ground state.", "The gap in r²SCAN is typically 20 to 30% too narrow, by our tests."], "structure": {"cell": {"a": 6.598, "c": 16.491}, "sites": [["Rb", "6c", 0, 0, 0.3795], ["Li", "3a", 0, 0, 0], ["Al", "9d", 0.5, 0, 0.5], ["H", "18h", 0.1303, 0.8697, 0.1801], ["H", "18h", 0.1445, 0.8555, 0.934]], "relaxed_in": "r²SCAN", "starting_structure": "a guess, made by putting other elements into another crystal's structure, and relaxing or resizing it with learned potentials"}, "values": {"electron_mass_mₑ": 0.5, "electron_masses_by_direction_mₑ": {"in the ab plane": 0.45, "along c": 0.63}, "electron_density_of_states_mass_mₑ": 0.5, "effective_density_of_conduction_states_at_300_K_per_cm3": 8.8e+18, "conduction_bottom_at": "Γ", "distance_to_the_next_conduction_band_eV": 1.27, "hole_mass_mₑ": 0.93, "hole_masses_by_direction_mₑ": {"in the ab plane": 0.79, "along c": 1.4}, "hole_density_of_states_mass_mₑ": 1.8, "effective_density_of_valence_states_at_300_K_per_cm3": 6.3e+19, "valence_top_at": "Γ", "distance_to_the_next_valence_band_eV": 0.0}, "ground_state": {"method": "r²SCAN", "program": "dft", "energy_above_hull_meV_per_atom": 1, "magnetic_order": "none"}, "notes_on_the_results": {"notes": ["Two bands meet at the valence top, to within 5 meV."]}, "run_times": {"this_property": ["r²SCAN single point with band energies, 2 runs (18 atoms, 4×4×4 k-mesh): 9 s (bands at 40 k-points) and 9 s (bands at 30 k-points) on 4 vCPUs (Intel Xeon).", "r²SCAN single point with band energies, 4 runs (18 atoms, 4×4×4 k-mesh): from 7 s (bands at 218 k-points) to 13 s (bands at 320 k-points) on 16 vCPUs (Intel Xeon), summing to 41 s.", "BoltzTraP2, band interpolation and Boltzmann transport (18 atoms, 4 bands, 488 irreducible k-points): 16 s on 4 vCPUs (AMD EPYC).", "Together these used 13 vCPU-minutes."]}}